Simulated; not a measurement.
{"formula": "Ba4RhSbO8", "space_group": "Cmmm", "property": "phonon spectrum", "method": {"name": "harmonic phonons by finite displacements in r²SCAN", "program": "The DFT code for the forces and phonopy 4.13 for the interpolation, with our own scripts for the force constants and sums", "known_error": "In our tests of r²SCAN on insulators without moments, the highest optical frequency at Γ, without any longitudinal shift, was typically 1.3% from the measured one (91 crystals) and the entropy at 298 K 1.2% (62), with nine in ten within about 6 and 4%, but one soft polar mode was 30% too low."}, "notes": ["The force constants are from frozen waves at 6 distinct wavevectors, on a superlattice that is at least 11 Å across.", "The LO–TO splitting is from Born charges and ε∞ found by perturbation theory with r²SCAN.", "The sums over the modes are given whether or not the crystal survives to each temperature, and leave out anharmonicity and thermal expansion.", "An instability between the calculated wavevectors could be missed, as could a weak one to a uniform strain.", "The Debye temperature is that of a Debye spectrum with the same mean frequency, and can lie far from the usual one, which rests on the sound waves.", "The dispersion's lines are in the reciprocal axes of the conventional cell, and run from Γ up to the wave that doubles the primitive cell. A point with * is interpolated, which is least sure for the lowest branches, and can make a real mode imaginary. At ζ = 0 the longitudinal modes have their shift for that direction.", "Wavevectors q are in the reciprocal axes of the conventional cell. After ≡ comes the shortest equivalent one.", "The values leave out spin–orbit coupling."], "caution": "The crystal's structure or ground state is in some doubt; see the notes after the results.", "values": {"has_imaginary_modes": false, "highest_frequency_cm-1": 740, "optical_frequencies_at_gamma_cm-1": [82, 90, 95, 108, 108, 114, 119, 120, 126, 137, 138, 144, 157, 158, 168, 214, 218, 219, 227, 229, 249, 257, 258, 294, 298, 331, 332, 335, 336, 338, 355, 408, 478, 537, 554, 593, 602, 623, 740], "frequencies_at_zone_boundary_cm-1": {"q = (1, 0, 0) ≡ (0, 1, 0)": [47, 48, 72, 73, 94, 99, 110, 110, 110, 117, 120, 126, 136, 139, 144, 144, 163, 168, 213, 218, 218, 219, 229, 249, 262, 263, 296, 298, 333, 334, 337, 337, 339, 356, 455, 485, 569, 590, 593, 601, 623, 740], "q = (1/2, 1/2, 1/2)": [60, 67, 92, 93, 94, 99, 100, 101, 116, 119, 143, 148, 150, 151, 152, 157, 179, 186, 210, 229, 234, 259, 265, 265, 267, 274, 289, 295, 310, 313, 367, 382, 384, 395, 449, 479, 520, 564, 585, 596, 684, 728], "q = (0, 0, 1/2)": [66, 71, 78, 80, 82, 96, 99, 103, 122, 124, 131, 136, 162, 162, 166, 181, 188, 192, 198, 204, 206, 225, 231, 233, 268, 275, 303, 313, 321, 330, 335, 362, 369, 410, 413, 482, 519, 521, 553, 666, 720, 722], "q = (1/2, 1/2, 0)": [72, 77, 78, 81, 91, 95, 99, 112, 118, 126, 129, 132, 162, 163, 164, 177, 178, 186, 199, 204, 210, 222, 231, 238, 264, 281, 307, 312, 324, 334, 337, 348, 374, 397, 439, 482, 506, 523, 567, 660, 718, 723], "q = (1, 0, 1/2) ≡ (0, 1, 1/2)": [73, 77, 80, 87, 96, 99, 108, 110, 118, 125, 130, 139, 158, 162, 166, 171, 173, 187, 194, 197, 206, 222, 235, 239, 263, 277, 311, 312, 323, 334, 350, 361, 363, 372, 454, 489, 490, 521, 574, 666, 714, 718]}, "dispersion_cm-1": {"(ζ, 0, 0)": {"ζ = 0": [0, 0, 0, 82, 90, 97, 107, 108, 115, 119, 120, 126, 138, 144, 157, 158, 159, 167, 214, 219, 219, 227, 229, 249, 257, 258, 298, 326, 331, 335, 336, 338, 355, 404, 408, 478, 537, 554, 593, 623, 691, 740], "ζ = 1/2*": [70, 74, 78, 85, 91, 95, 99, 112, 117, 129, 132, 133, 159, 165, 165, 172, 184, 186, 196, 207, 209, 222, 232, 238, 264, 281, 307, 312, 324, 331, 337, 355, 374, 396, 430, 486, 508, 523, 566, 660, 716, 725], "ζ = 1": [47, 48, 72, 73, 94, 99, 110, 110, 110, 117, 120, 126, 136, 139, 144, 144, 163, 168, 213, 218, 218, 219, 229, 249, 262, 263, 296, 298, 333, 334, 337, 337, 339, 356, 455, 485, 569, 590, 593, 601, 623, 740]}, "(0, ζ, 0)": {"ζ = 0": [0, 0, 0, 82, 90, 95, 107, 108, 115, 119, 120, 126, 137, 138, 144, 157, 167, 188, 216, 218, 219, 227, 229, 249, 257, 258, 294, 298, 332, 335, 336, 338, 354, 355, 471, 478, 537, 593, 602, 614, 623, 740], "ζ = 1/2*": [30, 30, 64, 79, 83, 99, 101, 109, 116, 117, 120, 124, 136, 139, 151, 156, 157, 179, 215, 218, 218, 224, 229, 249, 260, 261, 295, 298, 333, 334, 336, 337, 343, 359, 463, 481, 549, 593, 601, 606, 623, 740], "ζ = 1": [47, 48, 72, 73, 94, 99, 110, 110, 110, 117, 120, 126, 136, 139, 144, 144, 163, 168, 213, 218, 218, 219, 229, 249, 262, 263, 296, 298, 333, 334, 337, 337, 339, 356, 455, 485, 569, 590, 593, 601, 623, 740]}, "(0, 0, ζ)": {"ζ = 0": [0, 0, 0, 82, 90, 95, 108, 114, 115, 119, 120, 126, 137, 138, 157, 158, 162, 167, 214, 218, 219, 227, 229, 249, 257, 258, 294, 331, 332, 332, 335, 336, 355, 402, 408, 478, 537, 554, 602, 623, 686, 740], "ζ = 1/4*": [35, 46, 75, 80, 91, 94, 99, 107, 109, 121, 133, 143, 145, 153, 153, 160, 171, 179, 211, 212, 215, 226, 230, 250, 261, 266, 298, 322, 325, 327, 335, 352, 362, 406, 410, 480, 528, 553, 553, 654, 699, 736], "ζ = 1/2": [66, 71, 78, 80, 82, 96, 99, 103, 122, 124, 131, 136, 162, 162, 166, 181, 188, 192, 198, 204, 206, 225, 231, 233, 268, 275, 303, 313, 321, 330, 335, 362, 369, 410, 413, 482, 519, 521, 553, 666, 720, 722]}}, "density_of_states": {"bin_width_cm-1": 40, "percent_of_modes": [0, 6, 15, 13, 9, 9, 8, 7, 6, 6, 1, 2, 4, 2, 4, 1, 1, 2, 2]}, "mean_frequency_cm-1": 272, "mean_frequency_by_element_cm-1": {"Ba": 111, "Rh": 227, "Sb": 242, "O": 361}, "debye_temperature_of_the_mean_frequency_K": 521, "widest_gap_cm-1": 8, "branch_groups": [{"branches": 26, "range_cm-1": [0, 281], "kinetic_energy_percent": {"Ba": 46, "O": 38}}, {"branches": 9, "range_cm-1": [289, 471], "kinetic_energy_percent": {"O": 84}}, {"branches": 7, "range_cm-1": [477, 740], "kinetic_energy_percent": {"O": 96}}], "zero_point_energy_meV_per_atom": 50.5, "vibrational_free_energy_meV_per_atom": {"50 K": 50, "100 K": 48, "200 K": 34, "298 K": 12, "600 K": -96, "1000 K": -296}, "vibrational_entropy_J_per_K_mol_atoms": {"50 K": 2.2, "100 K": 7.7, "200 K": 17.9, "298 K": 25.8, "600 K": 41.6, "1000 K": 54.0}, "isochoric_heat_capacity_J_per_K_mol_atoms": {"50 K": 4.8, "100 K": 11.3, "200 K": 18.1, "298 K": 21.0, "600 K": 23.8, "1000 K": 24.5}, "isochoric_specific_heat_at_298_K_J_per_g_K": 0.327, "mean_on_site_force_constant_N_per_m": {"Ba": 114, "Rh": 374, "Sb": 555, "O": 150}, "rms_displacement_along_one_axis_at_298_K_Å": {"Ba": 0.079, "Rh": 0.056, "Sb": 0.056, "O": 0.094}, "rms_displacement_along_one_axis_at_0_K_Å": {"Ba": 0.035, "Rh": 0.03, "Sb": 0.028, "O": 0.061}, "rms_displacement_by_axis_at_298_K_Å": {"Ba": {"a": 0.082, "b": 0.073, "c": 0.083}, "Rh": {"a": 0.054, "b": 0.06, "c": 0.054}, "Sb": {"a": 0.054, "b": 0.061, "c": 0.054}, "O": {"a": 0.092, "b": 0.096, "c": 0.092}}}, "structure": {"cell": {"a": 5.76, "b": 13.321, "c": 5.76}, "sites": [["Ba", "4i", 0, 0.3535, 0], ["Ba", "4j", 0, 0.144, 0.5], ["Rh", "2a", 0, 0, 0], ["Sb", "2c", 0.5, 0, 0.5], ["O", "4i", 0, 0.158, 0], ["O", "4j", 0, 0.3509, 0.5], ["O", "8o", 0.2535, 0, 0.2576]], "relaxed_in": "r²SCAN", "starting_structure": "a guess, made by putting other elements into another crystal's structure, and relaxing or resizing it with learned potentials"}, "ground_state": {"method": "r²SCAN", "program": "dft", "energy_above_hull_meV_per_atom": 0, "magnetic_order": "none"}, "notes_on_the_results": {"notes": ["The optical frequencies at Γ are without the shift of the longitudinal modes, which takes none above the highest.", "The zone's boundary is listed only where a wave doubles the cell. The softest mode there has 55% of its kinetic energy on Ba, 16% on Sb, 16% on O and 14% on Rh, and moves the atoms mostly along c.", "The remaining notes are on the crystal's structure and ground state.", "In our tests on compounds of Rh, Ir, Pd, Pt or Au with oxygen or a halogen, so narrow a gap in r²SCAN was typically 45 to 65% narrower than HSE06's, which may itself be too wide."]}, "run_times": {"this_property": ["r²SCAN single point (14 atoms, 256 k-points): 26 s on 4 vCPUs (AMD EPYC).", "r²SCAN single point, 64 runs: from 17 s (14 atoms, 256 k-points) to 64 s (28 atoms, 128 k-points) on 16 vCPUs (AMD EPYC), summing to 41 min.", "r²SCAN DFPT permittivity and Born charges with their ground state (14 atoms, 200 k-points, further k-points of its own for the field's response): 73 s on 16 vCPUs (AMD EPYC).", "phonopy, phonon spectrum and thermal properties from given force constants (14 atoms): 3 s on 4 vCPUs (AMD EPYC).", "phonopy, phonon density of states from given force constants (14 atoms): 3 s on 4 vCPUs (AMD EPYC).", "phonopy, phonon dispersion from given force constants (14 atoms): 2 s on 4 vCPUs (AMD EPYC).", "Together these used 11 vCPU-hours."]}}